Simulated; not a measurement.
{"material": "P4/mmm FePt(001) on Fm-3m BaO(100)", "family": "metals on semiconductors and insulators", "design": {"substrate": "BaO", "film": "FePt", "fit": 1}, "method": "One abrupt interface between two stoichiometric slabs in vacuum, at 0 K, with the film strained to the substrate. Indices are on the axes of each space group's standard setting. Each crystal was relaxed beforehand in r²SCAN+rVV10 in VASP. The learned potential PET-MAD ranked its faces and endings, and with D3 chose the arrangement, and but for magnetic metals and some other magnets set the film's thinning and inner displacements and each slab's far face, which DFT holds as they are. r²SCAN+rVV10 in our DFT code (PAW, 480 eV, dipole correction) relaxed up to 6 Å on each side of the interface, and the same atoms of each slab alone, for up to three pairs of endings. The values are those of the pair with the highest work of separation less the cost of its two cuts, which is the potential's less what the bare slabs gain in DFT. Band edges are those of the unstrained bulk crystals in HSE06, plus any spin–orbit shift from r²SCAN in VASP, lined up by the atoms' potentials in each slab's middle, and followed to the interface along any field there.", "check_against_measurements": {"summary": "The barriers were compared with published measurements on 249 pairs, whatever face was measured and with a pair's two barriers related by its measured gap, and were 0.45 eV off for electrons and 0.53 for holes (root mean square), with the largest misses on wide gaps. Their differences between two substrates under one metal beat predicting none, though for electrons only narrowly without the gaps of over 5 eV, but those between two metals on one substrate didn't: they were 0.44 eV off against 0.38, though 70% of those measured at 0.2 eV or more had the right sign. The works were compared with those of 62 pairs, mostly from liquid drops on ceramics or glass and then raised by 28% (the median by which the solid metals' calculated surface energies exceed their liquids' measured surface tensions), and were 0.76 J/m² too high on average, most of all on nitrides, SiC and diamond, and their differences were worse than predicting none (1.04 against 0.54 J/m²). The dipole is unchecked. Where two metals' barriers were calculated to differ by 0.65 eV or more, the measured difference was typically a third of that, so a ranking of metals is the calculation's, and may not hold in real contacts. The 25 electron barriers that were calculated at 0.6 eV or less, with 1.5 eV or more for holes, were 0.5 eV too low on average. About a fifth of the library was added after this comparison: most of its magnets, ordered alloys and semimetals, every crystal of over 24 atoms, and those with Pr, Nd or a noble gas. Eleven electron barriers with those metals, seven of them Cr's, were then 0.77 eV off, or 0.43 without Cr on BN, which was 2.2 eV too low. Three more were stopped unfinished.", "properties": {"electron barrier": {"bar": "missed, with an error in a change of substrate of 0.63 eV, against a bar of 0.40 and 1.31 for predicting no change", "least_change_taken_as_resolved": "0.65 eV"}, "hole barrier": {"bar": "missed, with an error in a change of substrate of 0.80 eV, against a bar of 0.40 and 1.71 for predicting no change", "least_change_taken_as_resolved": "0.8 eV"}}, "failed": {"a barrier's change between two metals on one substrate": "an error of 0.44 eV, against a bar of 0.40 and 0.38 for predicting no change", "work of separation": "an error in a change of 1.04 J/m², against a bar of 0.45 and 0.54 for predicting no change"}}, "known_limit": "Against measurements of liquid metals on crystals with a gap, this method's works of separation did worse than predicting no change. They are those of ideal, clean faces, and can be many times the measured ones, above all on diamond, SiC and nitrides. Our DFT code often warns that a k-mesh, which is shifted off Γ, lacks the crystal's symmetry. For 107 bulk crystals with that warning, the HSE06 gaps were within 0.1 eV of VASP's. Its effect on the slabs is untested.", "warnings": ["Nothing tests how far the two crystals would react in time, or whether this interface could be grown. Other faces, endings or oxygen contents can give very different values."], "caution": "Some of these results are doubtful; see the notes after them.", "substrate": {"formula": "BaO", "space_group": "Fm-3m", "lattice_lengths_A": [5.516, 5.516, 5.516], "face": "(100)", "cells_in_the_ending": 1, "outer_planes_before_relaxing": "BaO, BaO at 2.8 Å", "on_the_relaxed_bare_face": "each element's outermost atom lies at a depth of 0.0 Å for Ba and 0.1 Å for O", "hse06_gap_eV": 3.23, "r2scan_rvv10_gap_without_spin_orbit_coupling_eV": 2.27, "spin_orbit_coupling_included": true, "bare_ionisation_energy_eV": 4.07, "bare_electron_affinity_eV": 0.84}, "film": {"formula": "FePt", "space_group": "P4/mmm", "lattice_lengths_A": [2.727, 2.727, 3.709], "face": "(001)", "cells_in_the_ending": 1, "outer_planes_before_relaxing": "Fe, Pt at 1.9 Å", "on_the_relaxed_bare_face": "each element's outermost atom lies at a depth of 0.0 Å for Fe and 1.8 Å for Pt", "note": "The lattice lengths are the unstrained crystal's, and the bare levels the strained film's.", "bare_work_function_eV": 4.48}, "fit": "2 cells of FePt(001) on 1 of BaO(100), with [1-10] along [011], in 15.2 Å² and 30 atoms; the film is strained by +1.1% and +1.1% in the plane and −1.2% along its normal", "values": {"electron_barrier_eV": 0.16, "hole_barrier_eV": 3.07, "work_of_separation_J_per_m2": 1.43, "shortest_distance_across_A": 1.98, "interface_dipole_eV": 3.48}, "standard_errors": {"electron_barrier_eV": 0.2, "hole_barrier_eV": 0.2, "interface_dipole_eV": 0.2}, "definitions": {"electron_barrier_eV": "The substrate's conduction edge less the Fermi level.", "hole_barrier_eV": "The Fermi level less the substrate's valence edge.", "work_of_separation_J_per_m2": "The energy to part the interface into two relaxed slabs, with the film still strained.", "shortest_distance_across_A": "The shortest distance between an atom of the substrate and one of the film.", "interface_dipole_eV": "How far joining raises the film's levels against the substrate's, from where a common vacuum level puts them.", "standard_errors": "Rough allowances for tied endings, a field in a slab, charge in r²SCAN's bands or a semimetal's gap on the k-mesh. They aren't statistical, and leave out the method's own error."}, "search": ["the learned potential PET-MAD, with D3's dispersion, relaxed 32 placings of 2 pairs of endings, and has a work of separation of 1.64 J/m² for this one", "BaO ends, before relaxing and in one cell of its face, in BaO, BaO at 2.8 Å", "FePt ends, before relaxing and in one cell of its face, in Fe, Pt at 1.9 Å", "the potential has no spin, and was given Cr in place of Fe", "in the search, ferromagnetic FePt kept its bulk's structure throughout"], "other_endings": ["in the same DFT with FePt ending in Pt, Fe at 1.9 Å, which ranks 0.51 J/m² behind: electron barrier 2.52 eV, hole barrier 0.71 eV, dipole +1.78 eV and work of separation 0.82 J/m², with a bare work function of 5.14 eV for FePt and Pt–Ba nearest across (its joined cell's furthest atom, of O, moved 0.17 Å)"], "bonding": "shortest distance across 1.98 Å (Fe–O, the film's atom first); contacts within 1.17 times their covalent radii and 0.7 Å of both atoms' shortest: Fe–O 6.6 per nm² at 1.98 Å, Fe–Ba 6.6 per nm² at 2.67 Å", "structure": {"cell_A": [[3.901, 0.0, 0.0], [0.0, 3.901, 0.0], [0.0, 0.0, 44.8]], "symbols": "Ba O Ba O Ba O Ba O Ba O Ba O Ba O Pt Fe Pt Fe Pt Fe Pt Fe Pt Fe Pt Fe Pt Fe Pt Fe", "substrate_atoms": 14, "positions_from_the_learned_potential_A": [[3.9, 3.9, 6.65], [1.95, 1.94, 6.79], [1.95, 1.95, 9.38], [3.89, 0.0, 9.32], [-0.0, 3.9, 12.16], [1.95, 1.95, 12.16], [1.95, 1.95, 14.92], [-0.0, 3.9, 14.92], [0.0, -0.0, 17.68], [1.95, 1.95, 17.68], [1.95, 1.95, 20.38], [0.01, 3.9, 20.45], [0.0, 0.0, 23.01], [1.95, 1.95, 23.44], [3.9, 1.95, 38.15], [3.9, 3.9, 36.32], [3.9, 1.95, 34.48], [3.9, 3.9, 32.65], [3.9, 1.95, 30.82], [3.9, 3.9, 28.99], [3.9, 1.95, 27.16], [3.9, 3.9, 25.33], [1.95, 3.9, 38.15], [1.95, 1.95, 36.32], [1.95, 3.9, 34.48], [1.95, 1.95, 32.65], [1.95, 3.9, 30.82], [1.95, 1.95, 28.99], [1.95, 3.9, 27.16], [1.95, 1.95, 25.33]], "relaxed_positions_A": [[3.9, 3.9, 6.65], [1.95, 1.94, 6.79], [1.95, 1.95, 9.38], [3.89, 0.0, 9.32], [0.0, 3.9, 12.16], [1.95, 1.95, 12.16], [1.95, 1.95, 14.92], [0.0, 3.9, 14.92], [0.0, 0.0, 17.68], [1.95, 1.95, 17.68], [1.95, 1.95, 20.43], [0.0, 3.9, 20.41], [0.01, -0.01, 23.11], [1.97, 1.93, 23.26], [3.9, 1.95, 38.37], [3.9, 3.9, 36.54], [3.9, 1.95, 34.71], [3.9, 3.9, 32.88], [3.9, 1.95, 31.05], [3.9, 3.9, 29.23], [3.91, 1.95, 27.37], [3.9, 3.9, 25.78], [1.95, 3.9, 38.37], [1.95, 1.95, 36.54], [1.95, 3.9, 34.71], [1.95, 1.95, 32.88], [1.95, 3.9, 31.05], [1.96, 1.94, 29.2], [1.95, 3.9, 27.37], [1.97, 1.93, 25.24]], "largest_force_eV_per_A": 0.068}, "notes_on_the_results": {"warnings": ["The Fermi level has reached r²SCAN's own conduction band, whose carriers hold it back, so the barriers are less sure. The edges are read just behind the relaxed atoms."]}, "run_times": ["structure search with the learned potential PET-MAD and D3 (30 atoms): 78 s on 16 vCPUs (AMD EPYC).", "r²SCAN+rVV10 potentials and edges of a bulk crystal in our DFT code (2 atoms): 4 s on 16 vCPUs (AMD EPYC).", "HSE06 band edges of a bulk crystal in our DFT code (2 atoms): 5 s on 16 vCPUs (AMD EPYC).", "r²SCAN+rVV10 relaxation of a slab in our DFT code, 5 runs (14 to 30 atoms): 14 to 294 s each on 16 vCPUs (AMD EPYC).", "r²SCAN+rVV10 single point of a slab in our DFT code, 5 runs (14 to 30 atoms): 12 to 313 s each on 16 vCPUs (AMD EPYC, Intel Xeon)."]}